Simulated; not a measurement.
{"formula": "LaPt2In3", "space_group": "P6/mmm", "property": "Bader charges", "method": {"name": "r²SCAN, with Bader's analysis of the density", "program": "our DFT code", "known_error": "In our tests on over 100 crystals, our DFT code's and VASP's mean charges of an element differed by 0.01 e in the median, and by about 0.3 e at most, in perchlorates, where our DFT code's match a calculation with all the electrons."}, "notes": ["A Bader charge is not an oxidation state: in a salt it's usually smaller, and in an alloy it also counts how the atoms share the space.", "Our own script averages the atoms' charges, and gives any maximum of the density on a bond between two like atoms of a non-metal or metalloid to those atoms.", "Electrons between the atoms, as in an electride, count as an atom's unless the density has a maximum there.", "The values leave out spin–orbit coupling."], "structure": {"cell": {"a": 5.887, "c": 4.442}, "sites": [["La", "1a", 0, 0, 0], ["Pt", "2c", "1/3", "2/3", 0], ["In", "3g", 0.5, 0, 0.5]], "relaxed_in": "r²SCAN", "starting_structure": "a guess, made by putting other elements into a known structure and scaling its cell"}, "values": {"mean_charges_e": {"La": 1.58, "Pt": -1.15, "In": 0.24}, "mean_basin_volumes_Å3": {"La": 23.9, "Pt": 24.0, "In": 20.5}}, "ground_state": {"method": "r²SCAN", "program": "our DFT code", "energy_above_hull_meV_per_atom": 133, "magnetic_order": "none"}, "run_times": {"this_property": ["Our DFT code, r²SCAN single point with Bader charges (6 atoms, 891 k-points): 16 s on 4 vCPUs (AMD EPYC)."]}}